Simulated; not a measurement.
{"formula": "RbPaAt6", "space_group": "C2/m", "property": "Bader charges", "method": {"name": "r²SCAN+rVV10, with Bader's analysis of the density", "program": "our DFT code", "known_error": "In our tests on over 100 crystals, our DFT code's and VASP's mean charges of an element differed by 0.01 e in the median, and by about 0.3 e at most, in perchlorates, where our DFT code's match a calculation with all the electrons."}, "notes": ["A Bader charge is not an oxidation state: in a salt it's usually smaller, and in an alloy it also counts how the atoms share the space.", "Our own script averages the atoms' charges, and gives any maximum of the density on a bond between two like atoms of a non-metal or metalloid to those atoms.", "The values leave out spin–orbit coupling.", "The remaining notes are on the crystal's structure and ground state.", "Nearly all the compounds of At from which the hull is built are copies of like elements' compounds, so a missing competing phase is likelier than usual.", "Few compounds of Pa have been made, so a missing competing phase is likelier than usual.", "Spin–orbit coupling, left out unless a result names it, is strong in At. In our r²SCAN tests it raised four astatides' formation energies by 0.2 eV per At atom, lowered KAtF₄'s by as much, and narrowed the astatides' gaps by up to 0.9 eV."], "caution": "The crystal's structure or ground state is in some doubt; see the notes after the results.", "values": {"mean_charges_e": {"Rb": 0.86, "Pa": 1.97, "At": -0.47}, "mean_basin_volumes_Å3": {"Rb": 33.6, "Pa": 22.0, "At": 57.8}}, "structure": {"cell": {"a": 9.24, "b": 12.097, "c": 7.441, "beta": 104.24}, "sites": [["Rb", "2a", 0, 0, 0], ["Pa", "2d", 0, 0.5, 0.5], ["At", "4i", 0.2152, 0, 0.63], ["At", "8j", 0.1258, 0.3226, 0.7831]], "relaxed_in": "r²SCAN+rVV10", "starting_structure": "a guess, made by putting other elements into another crystal's structure, with its cell estimated from like compounds, by learned potentials and a fit to DFT's volumes"}, "ground_state": {"method": "r²SCAN+rVV10", "program": "our DFT code", "energy_above_hull_meV_per_atom": 5, "magnetic_order": "none"}, "notes_on_the_results": {"notes": ["The remaining notes are on the crystal's structure and ground state.", "The crystal's relaxation moved far from the starting structure.", "At its size, the gap in r²SCAN+rVV10 is typically 20 to 40% too narrow, by our tests, and can be under half the real one."]}, "run_times": {"this_property": ["Our DFT code, r²SCAN+rVV10 single point with Bader charges (8 atoms, 96 k-points): 2.1 min on 4 vCPUs (Intel Xeon)."]}}